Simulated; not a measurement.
{"material": "Pa-3 PtAs₂(100) on R-3m RbSmO₂(0001)", "family": "junctions of semiconductors and insulators", "design": {"substrate": "RbSmO2", "film": "PtAs2", "fit": 1}, "method": "One abrupt interface between two stoichiometric slabs in vacuum, at 0 K, with the film strained to the substrate. Indices are on the axes of each space group's standard setting. Each crystal was relaxed beforehand in r²SCAN+rVV10 in VASP. The learned potential PET-MAD ranked its faces and endings, and with D3 chose the arrangement, and but for magnetic metals and some other magnets set the film's thinning and inner displacements and each slab's far face, which DFT holds as they are. r²SCAN+rVV10 in our DFT code (PAW, 480 eV, dipole correction) relaxed up to 6 Å on each side of the interface, and the same atoms of each slab alone, for up to three pairs of endings. The values are those of the pair with the highest work of separation less the cost of its two cuts, which is the potential's less what the bare slabs gain in DFT. Band edges are those of the unstrained bulk crystals in HSE06, plus any spin–orbit shift, lined up by the atoms' potentials in each slab's middle, and followed to the interface along any field there. The spin–orbit shifts of RbSmO₂ and PtAs₂ are from r²SCAN in VASP.", "check_against_measurements": {"summary": "The valence offsets were compared with published measurements on 103 pairs, whatever face was measured, and the conduction offsets on 40, many of them derived from measured gaps. They were 0.91 and 0.93 eV off (root mean square). Half of the valence offsets were within 0.38 eV, but 19 missed by over 1 eV, and the worst by 3.9 eV. Sorted afterwards, those with a face that is said to be made neutral by a partly filled plane, or with a warning of a field, did no better than predicting no change, and those with a gap of over 6 eV were about 1.2 eV off. The work and the dipole are unchecked. About a fifth of the library was added after this comparison: most of its magnets, ordered alloys and semimetals, every crystal of over 24 atoms, and those with Pr, Nd or a noble gas.", "properties": {"valence offset": {"bar": "missed, with a mean error in a change of 0.92 eV, against a bar of 0.35 and 1.76 for predicting no change", "least_change_taken_as_resolved": "0.95 eV"}, "conduction offset": {"bar": "missed, with a mean error in a change of 0.70 eV, against a bar of 0.35 and 1.42 for predicting no change", "least_change_taken_as_resolved": "0.95 eV"}}}, "known_limit": "Where our DFT code holds a lanthanide's 4f shell in the core, it uses pslibrary's PAW files with an added f projector. That projector was set by agreement with VASP, so a repeat in VASP isn't wholly independent. Our DFT code often warns that a k-mesh, which is shifted off Γ, lacks the crystal's symmetry. For 107 bulk crystals with that warning, the HSE06 gaps were within 0.1 eV of VASP's. Its effect on the slabs is untested.", "warnings": ["The 4f electrons of Sm are held in the core, as for a trivalent atom, by pslibrary's PAW files with an added f projector that was set by agreement with VASP.", "Nothing tests how far the two crystals would react in time, or whether this interface could be grown. Other faces, endings or oxygen contents can give very different values."], "caution": "Some of these results are doubtful; see the notes after them.", "substrate": {"formula": "RbSmO2", "space_group": "R-3m", "lattice_lengths_A": [3.572, 3.572, 19.51], "face": "(0001)", "cells_in_the_ending": 2, "outer_planes_before_relaxing": "Rb, O₂ at 2.1 Å", "on_the_relaxed_bare_face": "each element's outermost atom lies at a depth of 0.0 Å for Rb, 1.7 Å for O and 2.9 Å for Sm", "hse06_gap_eV": 4.88, "r2scan_rvv10_gap_without_spin_orbit_coupling_eV": 3.89, "spin_orbit_coupling_included": true, "bare_ionisation_energy_eV": 2.38, "bare_electron_affinity_eV": -2.51}, "film": {"formula": "PtAs2", "space_group": "Pa-3", "lattice_lengths_A": [5.996, 5.996, 5.996], "face": "(100)", "cells_in_the_ending": 1, "outer_planes_before_relaxing": "As₂, Pt₂ at 0.7 Å, As₂ at 1.4 Å, As₂ at 3.0 Å", "on_the_relaxed_bare_face": "each element's outermost atom lies at a depth of 0.0 Å for As and 0.8 Å for Pt", "note": "The lattice lengths are the unstrained crystal's, and the bare levels the strained film's.", "hse06_gap_eV": 0.64, "r2scan_rvv10_gap_without_spin_orbit_coupling_eV": 0.44, "spin_orbit_coupling_included": true, "bare_ionisation_energy_eV": 5.47, "bare_electron_affinity_eV": 4.83}, "fit": "3 cells of PtAs₂(100) on 10 of RbSmO₂(0001), with [010] along [1-100], in 110.5 Å² and 264 atoms; the film is strained by +3.2% and −0.7% in the plane and −0.3% along its normal", "values": {"valence_offset_eV": 0.33, "conduction_offset_eV": -3.92, "work_of_separation_J_per_m2": 0.49, "shortest_distance_across_A": 3.55, "interface_dipole_eV": 3.42, "alignment": "straddling (type I), with the lower conduction edge in PtAs₂ and the higher valence edge in PtAs₂"}, "standard_errors": {}, "definitions": {"valence_offset_eV": "The film's valence edge less the substrate's.", "conduction_offset_eV": "The film's conduction edge less the substrate's.", "work_of_separation_J_per_m2": "The energy to part the interface into two relaxed slabs, with the film still strained.", "shortest_distance_across_A": "The shortest distance between an atom of the substrate and one of the film.", "interface_dipole_eV": "How far joining raises the film's levels against the substrate's, from where a common vacuum level puts them."}, "search": ["the learned potential PET-MAD, with D3's dispersion, relaxed 32 placings, and has a work of separation of 0.69 J/m² for this one", "RbSmO₂(0001) is made neutral by a partly filled outer plane, and ends, before relaxing and in 2 cells of its face, in Rb, O₂ at 2.1 Å", "PtAs₂ ends, before relaxing and in one cell of its face, in As₂, Pt₂ at 0.7 Å, As₂ at 1.4 Å, As₂ at 3.0 Å", "the potential has no spin, and was given Y in place of Sm"], "other_endings": [], "bonding": "shortest distance across 3.55 Å (As–Rb, the film's atom first); contacts within 1.17 times their covalent radii and 0.7 Å of both atoms' shortest: As–Rb 10.0 per nm² at 3.55–3.82 Å, Pt–Rb 6.3 per nm² at 3.58–4.02 Å", "structure": {"cell_A": [[-5.358, -3.093, 0.0], [8.93, -15.467, 0.0], [0.0, 0.0, 57.6]], "symbols": "Rb O O Sm Sm O O Rb Rb O O Sm Sm O O Rb Rb O O Sm Sm O O Rb Rb O O Sm Sm O O Rb Rb O O Sm Sm O O Rb Rb O O Sm Sm O O Rb Rb O O Sm Sm O O Rb Rb O O Sm Sm O O Rb Rb O O Sm Sm O O Rb Rb O O Sm Sm O O Rb Rb O O Sm Sm O O Rb Rb O O Sm Sm O O Rb Rb O O Sm Sm O O Rb Rb O O Sm Sm O O Rb Rb O O Sm Sm O O Rb As As Pt Pt As As As As Pt Pt As As As As Pt Pt As As As As Pt Pt As As As As Pt Pt As As As As Pt Pt As As As As Pt Pt As As As As Pt Pt As As As As Pt Pt As As As As Pt Pt As As As As Pt Pt As As As As Pt Pt As As As As Pt Pt As As As As Pt Pt As As As As Pt Pt As As As As Pt Pt As As As As Pt Pt As As As As Pt Pt As As As As Pt Pt As As As As Pt Pt As As As As Pt Pt As As As As Pt Pt As As As As Pt Pt As As As As Pt Pt As As", "substrate_atoms": 120, "positions_from_the_learned_potential_A": [[3.44, -12.45, 7.07], [1.83, -13.38, 9.01], [5.28, -13.45, 8.88], [5.37, -11.34, 9.96], [3.55, -14.45, 10.09], [3.59, -12.36, 11.18], [7.1, -12.4, 11.13], [5.36, -13.4, 13.22], [1.79, -13.4, 13.22], [3.57, -14.44, 15.29], [5.36, -11.34, 15.29], [7.14, -12.37, 16.47], [3.57, -12.37, 16.47], [5.36, -13.4, 17.65], [1.79, -13.4, 17.65], [5.36, -11.34, 19.72], [3.57, -14.44, 19.72], [3.55, -12.39, 21.66], [1.82, -15.44, 21.71], [1.77, -13.42, 22.94], [5.37, -13.4, 22.82], [5.31, -11.37, 23.85], [3.64, -14.4, 23.95], [3.68, -12.32, 25.89], [1.66, -9.36, 7.07], [0.04, -10.29, 9.01], [3.5, -10.35, 8.88], [3.58, -8.24, 9.96], [1.77, -11.35, 10.09], [1.81, -9.27, 11.18], [5.32, -9.3, 11.13], [3.57, -10.31, 13.22], [0.0, -10.31, 13.22], [1.79, -11.34, 15.29], [3.57, -8.25, 15.29], [5.36, -9.28, 16.47], [1.79, -9.28, 16.47], [3.57, -10.31, 17.65], [-0.0, -10.31, 17.65], [3.57, -8.25, 19.72], [1.79, -11.34, 19.72], [1.77, -9.29, 21.66], [0.03, -12.35, 21.71], [-0.02, -10.32, 22.94], [3.58, -10.31, 22.83], [3.52, -8.28, 23.86], [1.84, -11.31, 23.95], [1.77, -9.27, 25.9], [-0.13, -6.27, 7.07], [-1.74, -7.19, 9.01], [1.71, -7.26, 8.88], [1.8, -5.15, 9.96], [-0.02, -8.26, 10.09], [0.02, -6.17, 11.18], [3.53, -6.21, 11.13], [1.79, -7.22, 13.22], [-1.79, -7.22, 13.22], [0.0, -8.25, 15.29], [1.79, -5.16, 15.29], [3.57, -6.19, 16.47], [0.0, -6.19, 16.47], [1.79, -7.22, 17.65], [-1.79, -7.22, 17.65], [1.79, -5.16, 19.72], [0.0, -8.25, 19.72], [-0.02, -6.2, 21.66], [-1.75, -9.27, 21.71], [-1.79, -7.22, 22.97], [1.8, -7.21, 22.82], [1.75, -5.17, 23.84], [0.06, -8.21, 23.96], [0.31, -5.96, 25.94], [-1.92, -3.17, 7.07], [-3.53, -4.1, 9.01], [-0.08, -4.17, 8.88], [0.01, -2.06, 9.96], [-1.81, -5.17, 10.09], [-1.76, -3.08, 11.18], [1.74, -3.12, 11.13], [0.0, -4.12, 13.22], [-3.57, -4.12, 13.22], [-1.79, -5.16, 15.29], [0.0, -2.06, 15.29], [1.79, -3.09, 16.47], [-1.79, -3.09, 16.47], [-0.0, -4.12, 17.65], [-3.57, -4.12, 17.65], [0.0, -2.06, 19.72], [-1.79, -5.16, 19.72], [-1.81, -3.11, 21.66], [-3.55, -6.16, 21.72], [-3.6, -4.14, 22.93], [0.0, -4.11, 22.82], [-0.06, -2.09, 23.87], [-1.73, -5.12, 23.96], [-1.9, -3.14, 25.92], [5.23, -15.55, 7.07], [3.61, -16.47, 9.01], [7.07, -16.54, 8.88], [7.15, -14.43, 9.96], [5.34, -17.54, 10.09], [5.38, -15.45, 11.18], [8.89, -15.49, 11.13], [7.14, -16.5, 13.22], [3.57, -16.5, 13.22], [5.36, -17.53, 15.29], [7.14, -14.44, 15.29], [8.93, -15.47, 16.47], [5.36, -15.47, 16.47], [7.14, -16.5, 17.65], [3.57, -16.5, 17.65], [7.14, -14.44, 19.72], [5.36, -17.53, 19.72], [5.34, -15.48, 21.66], [-5.32, -3.09, 21.71], [3.56, -16.5, 22.95], [-1.77, -1.03, 22.83], [7.11, -14.46, 23.85], [5.41, -17.49, 23.95], [5.54, -15.37, 25.91], [3.69, -10.94, 50.52], [3.92, -14.24, 50.53], [2.17, -12.72, 49.77], [6.22, -13.82, 49.77], [5.78, -11.41, 49.34], [0.31, -11.13, 49.34], [3.01, -9.61, 47.56], [3.11, -12.99, 47.56], [3.61, -15.36, 46.94], [4.82, -11.22, 46.94], [6.59, -12.82, 46.25], [1.13, -12.54, 46.25], [3.84, -10.99, 44.64], [3.89, -14.39, 44.64], [2.12, -12.77, 43.95], [6.29, -13.8, 43.95], [5.76, -11.45, 43.25], [0.35, -11.15, 43.26], [3.03, -9.6, 41.65], [3.08, -13.0, 41.65], [3.61, -15.35, 40.96], [4.8, -11.22, 40.96], [6.57, -12.85, 40.27], [1.16, -12.54, 40.26], [3.84, -10.99, 38.66], [3.89, -14.39, 38.66], [2.12, -12.77, 37.97], [6.29, -13.8, 37.97], [5.76, -11.45, 37.28], [0.35, -11.15, 37.28], [3.03, -9.6, 35.67], [3.08, -13.0, 35.67], [3.61, -15.35, 34.98], [4.8, -11.22, 34.98], [6.57, -12.85, 34.29], [1.16, -12.54, 34.29], [3.82, -11.0, 32.68], [3.91, -14.38, 32.68], [2.14, -12.77, 32.0], [6.29, -13.81, 32.0], [5.8, -11.45, 31.36], [0.34, -11.17, 31.37], [2.97, -9.53, 29.61], [3.06, -12.92, 29.6], [3.52, -15.31, 29.15], [4.82, -11.12, 29.17], [6.57, -12.66, 28.35], [0.99, -12.44, 28.38], [0.71, -5.78, 50.52], [0.94, -9.09, 50.53], [-0.8, -7.56, 49.77], [3.24, -8.66, 49.77], [2.8, -6.26, 49.34], [-2.67, -5.98, 49.34], [0.04, -4.45, 47.56], [0.14, -7.84, 47.56], [0.63, -10.2, 46.94], [1.84, -6.06, 46.94], [3.62, -7.67, 46.25], [-1.85, -7.38, 46.25], [0.87, -5.83, 44.64], [0.92, -9.24, 44.64], [-0.85, -7.61, 43.95], [3.31, -8.64, 43.95], [2.79, -6.3, 43.25], [-2.63, -5.99, 43.26], [0.05, -4.44, 41.65], [0.1, -7.85, 41.65], [0.64, -10.19, 40.96], [1.82, -6.07, 40.96], [3.6, -7.69, 40.27], [-1.82, -7.38, 40.26], [0.87, -5.83, 38.66], [0.92, -9.24, 38.66], [-0.85, -7.61, 37.97], [3.31, -8.64, 37.97], [2.79, -6.3, 37.28], [-2.63, -5.99, 37.28], [0.05, -4.44, 35.67], [0.1, -7.85, 35.67], [0.64, -10.19, 34.98], [1.82, -6.07, 34.98], [3.6, -7.69, 34.29], [-1.82, -7.38, 34.29], [0.84, -5.83, 32.68], [0.94, -9.22, 32.68], [-0.84, -7.61, 32.0], [3.31, -8.65, 32.0], [2.82, -6.29, 31.36], [-2.64, -6.0, 31.35], [-0.01, -4.38, 29.6], [0.08, -7.76, 29.59], [0.55, -10.15, 29.18], [1.84, -5.97, 29.17], [3.61, -7.49, 28.38], [-2.0, -7.29, 28.36], [6.67, -16.09, 50.52], [-2.04, -3.93, 50.53], [-3.78, -2.41, 49.77], [0.27, -3.51, 49.77], [-0.18, -1.1, 49.34], [3.29, -16.29, 49.34], [5.99, -14.77, 47.56], [-2.84, -2.68, 47.56], [-2.35, -5.05, 46.94], [-1.14, -0.91, 46.94], [0.64, -2.51, 46.25], [4.11, -17.7, 46.25], [6.82, -16.14, 44.64], [-2.06, -4.08, 44.64], [-3.83, -2.46, 43.95], [0.33, -3.49, 43.95], [-0.19, -1.14, 43.25], [3.33, -16.3, 43.26], [6.01, -14.76, 41.65], [-2.87, -2.69, 41.65], [-2.34, -5.03, 40.96], [-1.15, -0.91, 40.96], [0.62, -2.53, 40.27], [4.14, -17.69, 40.26], [6.82, -16.14, 38.66], [-2.06, -4.08, 38.66], [-3.83, -2.46, 37.97], [0.33, -3.49, 37.97], [-0.19, -1.14, 37.28], [3.33, -16.3, 37.28], [6.01, -14.76, 35.67], [-2.87, -2.69, 35.67], [-2.34, -5.03, 34.98], [-1.15, -0.91, 34.98], [0.62, -2.53, 34.29], [4.14, -17.69, 34.29], [6.79, -16.15, 32.68], [-2.04, -4.07, 32.68], [-3.82, -2.45, 32.0], [0.33, -3.49, 32.0], [-0.16, -1.14, 31.35], [3.31, -16.32, 31.35], [5.95, -14.69, 29.6], [-2.9, -2.61, 29.59], [-2.43, -5.0, 29.15], [-1.14, -0.82, 29.15], [0.63, -2.35, 28.36], [3.96, -17.61, 28.35]], "relaxed_positions_A": [[3.44, -12.45, 7.07], [1.83, -13.38, 9.01], [5.28, -13.45, 8.88], [5.37, -11.34, 9.96], [3.55, -14.45, 10.09], [3.59, -12.36, 11.18], [7.1, -12.4, 11.13], [5.36, -13.4, 13.22], [1.79, -13.4, 13.22], [3.57, -14.44, 15.29], [5.36, -11.34, 15.29], [7.14, -12.37, 16.47], [3.57, -12.37, 16.47], [5.36, -13.4, 17.65], [1.79, -13.4, 17.65], [5.36, -11.34, 19.72], [3.57, -14.44, 19.72], [3.53, -12.39, 21.72], [1.83, -15.44, 21.79], [1.77, -13.41, 23.05], [5.36, -13.4, 22.87], [5.29, -11.38, 24.0], [3.66, -14.39, 24.13], [3.69, -12.33, 26.0], [1.66, -9.36, 7.07], [0.04, -10.29, 9.01], [3.5, -10.35, 8.88], [3.58, -8.24, 9.96], [1.77, -11.35, 10.09], [1.81, -9.27, 11.18], [5.32, -9.3, 11.13], [3.57, -10.31, 13.22], [0.0, -10.31, 13.22], [1.79, -11.34, 15.29], [3.57, -8.25, 15.29], [5.36, -9.28, 16.47], [1.79, -9.28, 16.47], [3.57, -10.31, 17.65], [0.0, -10.31, 17.65], [3.57, -8.25, 19.72], [1.79, -11.34, 19.72], [1.75, -9.3, 21.72], [0.04, -12.35, 21.8], [-0.02, -10.32, 23.05], [3.57, -10.31, 22.88], [3.5, -8.29, 24.01], [1.86, -11.3, 24.11], [1.83, -9.26, 26.0], [-0.13, -6.27, 7.07], [-1.74, -7.19, 9.01], [1.71, -7.26, 8.88], [1.8, -5.15, 9.96], [-0.02, -8.26, 10.09], [0.02, -6.17, 11.18], [3.53, -6.21, 11.13], [1.79, -7.22, 13.22], [-1.79, -7.22, 13.22], [0.0, -8.25, 15.29], [1.79, -5.16, 15.29], [3.57, -6.19, 16.47], [0.0, -6.19, 16.47], [1.79, -7.22, 17.65], [-1.79, -7.22, 17.65], [1.79, -5.16, 19.72], [0.0, -8.25, 19.72], [-0.04, -6.21, 21.72], [-1.74, -9.26, 21.79], [-1.79, -7.22, 23.07], [1.79, -7.22, 22.87], [1.73, -5.19, 23.98], [0.08, -8.2, 24.13], [0.24, -6.03, 26.02], [-1.92, -3.17, 7.07], [-3.53, -4.1, 9.01], [-0.08, -4.17, 8.88], [0.01, -2.06, 9.96], [-1.81, -5.17, 10.09], [-1.76, -3.08, 11.18], [1.74, -3.12, 11.13], [0.0, -4.12, 13.22], [-3.57, -4.12, 13.22], [-1.79, -5.16, 15.29], [0.0, -2.06, 15.29], [1.79, -3.09, 16.47], [-1.79, -3.09, 16.47], [0.0, -4.12, 17.65], [-3.57, -4.12, 17.65], [0.0, -2.06, 19.72], [-1.79, -5.16, 19.72], [-1.83, -3.11, 21.72], [-3.54, -6.16, 21.79], [-3.59, -4.14, 23.04], [-0.0, -4.12, 22.88], [-0.08, -2.1, 24.01], [-1.71, -5.11, 24.12], [-1.85, -3.11, 26.02], [5.23, -15.55, 7.07], [3.61, -16.47, 9.01], [7.07, -16.54, 8.88], [7.15, -14.43, 9.96], [5.34, -17.54, 10.09], [5.38, -15.45, 11.18], [8.89, -15.49, 11.13], [7.14, -16.5, 13.22], [3.57, -16.5, 13.22], [5.36, -17.53, 15.29], [7.14, -14.44, 15.29], [8.93, -15.47, 16.47], [5.36, -15.47, 16.47], [7.14, -16.5, 17.65], [3.57, -16.5, 17.65], [7.14, -14.44, 19.72], [5.36, -17.53, 19.72], [5.32, -15.49, 21.72], [-5.32, -3.08, 21.8], [3.56, -16.5, 23.06], [-1.78, -1.03, 22.88], [7.09, -14.47, 23.99], [5.43, -17.48, 24.12], [5.58, -15.34, 26.02], [3.74, -11.01, 50.56], [3.97, -14.32, 50.56], [2.22, -12.8, 49.8], [6.27, -13.9, 49.81], [5.82, -11.49, 49.38], [0.36, -11.21, 49.37], [3.06, -9.69, 47.6], [3.16, -13.07, 47.59], [3.65, -15.43, 46.97], [4.87, -11.3, 46.97], [6.64, -12.9, 46.28], [1.18, -12.62, 46.28], [3.89, -11.07, 44.68], [3.94, -14.47, 44.68], [2.17, -12.85, 43.98], [6.34, -13.88, 43.98], [5.81, -11.53, 43.29], [0.4, -11.23, 43.29], [3.08, -9.68, 41.69], [3.13, -13.08, 41.69], [3.66, -15.42, 40.99], [4.85, -11.3, 40.99], [6.62, -12.92, 40.3], [1.21, -12.61, 40.3], [3.89, -11.07, 38.7], [3.94, -14.47, 38.7], [2.17, -12.85, 38.0], [6.34, -13.88, 38.01], [5.81, -11.53, 37.31], [0.4, -11.23, 37.31], [3.08, -9.68, 35.71], [3.13, -13.08, 35.71], [3.66, -15.42, 35.02], [4.85, -11.3, 35.02], [6.62, -12.92, 34.32], [1.21, -12.61, 34.32], [3.86, -11.06, 32.71], [3.95, -14.45, 32.71], [2.17, -12.82, 32.03], [6.31, -13.86, 32.02], [5.84, -11.51, 31.37], [0.37, -11.23, 31.37], [2.95, -9.48, 29.64], [3.04, -12.86, 29.64], [3.5, -15.24, 29.22], [4.78, -11.07, 29.23], [6.55, -12.57, 28.44], [0.93, -12.37, 28.44], [0.76, -5.86, 50.56], [0.99, -9.17, 50.56], [-0.76, -7.64, 49.8], [3.29, -8.74, 49.81], [2.85, -6.34, 49.38], [-2.62, -6.05, 49.37], [0.09, -4.53, 47.6], [0.18, -7.91, 47.59], [0.68, -10.28, 46.97], [1.89, -6.14, 46.97], [3.66, -7.75, 46.28], [-1.8, -7.46, 46.28], [0.91, -5.91, 44.68], [0.96, -9.32, 44.68], [-0.8, -7.69, 43.98], [3.36, -8.72, 43.98], [2.84, -6.38, 43.29], [-2.58, -6.07, 43.29], [0.1, -4.52, 41.69], [0.15, -7.92, 41.69], [0.68, -10.27, 40.99], [1.87, -6.15, 40.99], [3.64, -7.77, 40.3], [-1.77, -7.46, 40.3], [0.91, -5.91, 38.7], [0.96, -9.32, 38.7], [-0.8, -7.69, 38.0], [3.36, -8.72, 38.01], [2.84, -6.38, 37.31], [-2.58, -6.07, 37.31], [0.1, -4.52, 35.71], [0.15, -7.92, 35.71], [0.68, -10.27, 35.02], [1.87, -6.15, 35.02], [3.64, -7.77, 34.32], [-1.77, -7.46, 34.32], [0.88, -5.9, 32.71], [0.97, -9.29, 32.71], [-0.8, -7.66, 32.03], [3.34, -8.71, 32.03], [2.87, -6.36, 31.38], [-2.61, -6.08, 31.37], [-0.03, -4.32, 29.64], [0.06, -7.71, 29.64], [0.53, -10.09, 29.24], [1.79, -5.92, 29.24], [3.58, -7.4, 28.46], [-2.06, -7.22, 28.46], [6.71, -16.17, 50.56], [-1.99, -4.01, 50.56], [-3.73, -2.48, 49.8], [0.31, -3.58, 49.81], [-0.13, -1.18, 49.38], [3.33, -16.37, 49.37], [6.04, -14.84, 47.6], [-2.79, -2.76, 47.59], [-2.3, -5.12, 46.97], [-1.09, -0.99, 46.97], [0.69, -2.59, 46.28], [4.15, -17.77, 46.28], [6.87, -16.22, 44.68], [-2.01, -4.16, 44.68], [-3.78, -2.53, 43.98], [0.38, -3.57, 43.98], [-0.14, -1.22, 43.29], [3.37, -16.38, 43.29], [6.05, -14.83, 41.69], [-2.82, -2.77, 41.69], [-2.29, -5.11, 40.99], [-1.11, -0.99, 40.99], [0.67, -2.61, 40.3], [4.18, -17.77, 40.3], [6.87, -16.22, 38.7], [-2.01, -4.16, 38.7], [-3.78, -2.53, 38.0], [0.38, -3.57, 38.01], [-0.14, -1.22, 37.31], [3.37, -16.38, 37.31], [6.05, -14.83, 35.71], [-2.82, -2.77, 35.71], [-2.29, -5.11, 35.02], [-1.11, -0.99, 35.02], [0.67, -2.61, 34.32], [4.18, -17.77, 34.32], [6.84, -16.21, 32.71], [-2.01, -4.13, 32.71], [-3.78, -2.5, 32.02], [0.36, -3.55, 32.03], [-0.11, -1.2, 31.36], [3.35, -16.39, 31.36], [5.92, -14.63, 29.64], [-2.92, -2.55, 29.63], [-2.45, -4.93, 29.22], [-1.18, -0.76, 29.21], [0.61, -2.25, 28.45], [3.9, -17.53, 28.43]], "largest_force_eV_per_A": 0.029}, "notes_on_the_results": {"warnings": ["Alone, the slab of RbSmO₂ has states deep in its gap, as a face that isn't fully reconstructed does. Its bare levels, the dipole and the work may therefore be far from a real surface's, and so may the line-up where the crystals hardly bond.", "Alone, the slab of PtAs₂ has states deep in its gap, as a face that isn't fully reconstructed does. Its bare levels, the dipole and the work may therefore be far from a real surface's, and so may the line-up where the crystals hardly bond.", "The comparison with measurements had no search of the whole zone, and took every spin–orbit shift from r²SCAN, so it doesn't test how the edges of PtAs₂ are found here."]}, "run_times": ["structure search with the learned potential PET-MAD and D3 (264 atoms): 275 s on 16 vCPUs (Intel Xeon).", "r²SCAN+rVV10 potentials and edges of a bulk crystal in our DFT code, 2 runs (4 to 12 atoms): 6 s each on 16 vCPUs (AMD EPYC, Intel Xeon).", "HSE06 band edges of a bulk crystal in our DFT code (4 atoms): 40 s on 16 vCPUs (AMD EPYC).", "HSE06 band edges of a bulk crystal in our DFT code (12 atoms): 10 s on 16 vCPUs (AMD EPYC).", "r²SCAN+rVV10 relaxation of a slab in our DFT code (264 atoms): 2,976 s on 60 vCPUs (Intel Xeon).", "r²SCAN+rVV10 single point of a slab in our DFT code (264 atoms): 1,130 s on 60 vCPUs (Intel Xeon).", "r²SCAN+rVV10 relaxation of a slab in our DFT code, 2 runs (120 to 144 atoms): 608 to 682 s each on 16 vCPUs (Intel Xeon).", "r²SCAN+rVV10 single point of a slab in our DFT code, 2 runs (120 to 144 atoms): 306 to 518 s each on 16 vCPUs (Intel Xeon).", "HSE06 band edges of RbSmO₂, at listed points and over the zone, in our DFT code (4 atoms): 9 s on 16 vCPUs (AMD EPYC).", "HSE06 band edges of PtAs₂, at listed points and over the zone, in our DFT code (12 atoms): 17 s on 16 vCPUs (AMD EPYC)."]}